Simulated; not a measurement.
{"formula": "Ba6SbPo2I3", "space_group": "C2/m", "property": "plasma frequency and Fermi velocity", "method": {"name": "r²SCAN+rVV10", "program": "The DFT code and BoltzTraP2 26.3.1", "known_error": "In our tests on 28 metals, its plasma frequencies missed the measured ones by 13% in the median and were mostly too high, most of all in the magnets Fe and FeSn, at 1.7 and 2.6 times the measured."}, "notes": ["BoltzTraP2 interpolated the bands from 886 irreducible k-points. The sums over the Fermi surface are at 300 K, without spin–orbit coupling. The plasma frequency is Drude's, unscreened. All electrons are taken to have one mean free path λ, which isn't calculated. Correlations that make electrons heavier are left out.", "The remaining notes are on the crystal's structure and ground state.", "Nearly all the compounds of Po from which the hull is built are copies of like elements' compounds, so a missing competing phase is likelier than usual."], "structure": {"cell": {"a": 8.713, "b": 15.079, "c": 8.527, "beta": 109.89}, "sites": [["Ba", "4i", 0.2446, 0, 0.7634], ["Ba", "8j", 0.2398, 0.162, 0.2342], ["Sb", "2a", 0, 0, 0], ["Po", "4g", 0, 0.3339, 0], ["I", "2d", 0, 0.5, 0.5], ["I", "4h", 0, 0.1701, 0.5]], "relaxed_in": "r²SCAN+rVV10", "starting_structure": "a guess, made by putting other elements into another crystal's structure, with its cell estimated from like compounds, by learned potentials and a fit to DFT's volumes"}, "values": {"plasma_frequency_eV": 2.98, "rms_fermi_velocity_1e5_m_per_s": 6.29, "resistivity_times_mean_free_path_1e-16_ohm_m2": 35.6, "lowest_plasma_frequency_eV": 2.87, "highest_plasma_frequency_eV": 3.06, "resistivity_times_mean_free_path_along_best_axis_1e-16_ohm_m2": 33.9, "resistivity_times_mean_free_path_along_worst_axis_1e-16_ohm_m2": 37.6}, "ground_state": {"method": "r²SCAN+rVV10", "program": "dft", "energy_above_hull_meV_per_atom": 0, "magnetic_order": "none"}, "notes_on_the_results": {"notes": ["The plasma frequency is 3.06 eV along b, 2.99 at 20° from a and 2.87 at 20° from the normal to the ab plane, with a root mean square of 2.98. On their own k-mesh, these sums have 0.38 states per eV and atom at the Fermi level.", "The resistivity times λ is 33.9 × 10⁻¹⁶ Ω m² along b, 35.5 at 15° from a and 37.6 at 15° from the normal to the ab plane, with a harmonic mean of 35.6."]}, "run_times": {"this_property": ["r²SCAN+rVV10 single point with band energies, 7 runs (12 atoms, 96 k-points): from 33 s (bands at 46 k-points) to 4.6 min (bands at 886 k-points) on 16 vCPUs (Intel Xeon), summing to 14 min.", "BoltzTraP2, band interpolation and Boltzmann transport, 4 runs (12 atoms): from 3 s (5 bands, 46 irreducible k-points) to 5 s (6 bands, 886 irreducible k-points) on 4 vCPUs, summing to 16 s.", "Together these used 3.7 vCPU-hours."]}}